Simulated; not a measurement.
{"series": "S in intermetallic compounds, at vacancies", "what_changes": "the host", "about": "These values are gathered from the members' own records, and the series may have further members that aren't given here. A pair of members is compared in the methods that have both. The methods disagree on it if two put it in opposite orders, each by more than any stated margin, and it's otherwise too close to tell if one is within that margin. Signs are counted likewise. A percentage is null where the mean size is within the margin. Agreement between methods doesn't show that they're right.", "quantities": [{"quantity": "the static solution energy from the guest's element, with the removed atom going to its own pure element, in eV", "methods_and_checks": ["The guest's element is taken as S₂ gas, which is not its standard state. Calculated in VASP, in an ideal crystal, at r²SCAN's structures, which began from learned potentials' searches. The other methods are single points. We found no sound measurement for this sort of guest and host, so these values are unchecked."], "members": [{"member": "Al₃Sc (Al site)", "r²SCAN": 0.06, "r²SCAN+rVV10": -0.12, "PBEsol": -0.31, "RPBE": 0.24}, {"member": "Al₃Sc (Sc site)", "r²SCAN": 2.17, "r²SCAN+rVV10": 2.04, "PBEsol": 1.75, "RPBE": 2.08}, {"member": "ScAl (Al site)", "r²SCAN": -1.08, "r²SCAN+rVV10": -1.22, "PBEsol": -1.22, "RPBE": -0.85}, {"member": "ScAl (Sc site)", "note": "That vacancy isn't a plain one: with the guest a host atom takes another element's site.", "r²SCAN": -0.31, "r²SCAN+rVV10": -0.48, "PBEsol": -0.74, "RPBE": -0.14}, {"member": "TiAl (Al site)", "note": "Its own record lists a doubt.", "r²SCAN": -0.34, "r²SCAN+rVV10": -0.55, "PBEsol": -0.81, "RPBE": -0.01}, {"member": "TiAl (Ti site)", "note": "Its own record lists a doubt.", "r²SCAN": -0.31, "r²SCAN+rVV10": -0.51, "PBEsol": -0.97, "RPBE": -0.16}, {"member": "TiAl₃ (Al site)", "note": "Al has 2 kinds of site, and its lowest vacancy found is on the Wyckoff site 2b with or without the guest.", "r²SCAN": -0.65, "r²SCAN+rVV10": -0.87, "PBEsol": -1.16, "RPBE": -0.35}, {"member": "TiAl₃ (Ti site)", "note": "That vacancy isn't a plain one: with the guest a host atom takes another element's site.", "r²SCAN": 1.53, "r²SCAN+rVV10": 1.33, "PBEsol": 0.83, "RPBE": 1.56}, {"member": "CoAl (Al site)", "note": "Its own record lists a doubt.", "r²SCAN": 2.75, "r²SCAN+rVV10": 2.52, "PBEsol": 1.61, "RPBE": 2.51}, {"member": "CoAl (Co site)", "note": "Its own record lists a doubt.", "r²SCAN": 2.79, "r²SCAN+rVV10": 2.59, "PBEsol": 2.03, "RPBE": 2.58}, {"member": "NiAl (Al site)", "note": "That vacancy isn't a plain one: when alone a host atom takes another element's site.", "r²SCAN": 2.16, "r²SCAN+rVV10": 1.94, "PBEsol": 1.41, "RPBE": 2.08}, {"member": "NiAl (Ni site)", "r²SCAN": 2.06, "r²SCAN+rVV10": 1.86, "PBEsol": 1.46, "RPBE": 2.03}, {"member": "Ni₂Al₃ (Al site)", "note": "In the lowest interstitial at least one of the host's atoms has left its own site, which may take a high barrier. The values assume that such an atom stays near, though it may go off altogether and leave the guest with a vacancy. By the quicker settings, the guest in the undisturbed crystal lies about 0.5 eV higher, and would have a higher solution energy, a stronger binding to vacancies and perhaps a lower barrier, by up to that much. Al has 2 kinds of site, and its lowest vacancy found is on the Wyckoff site 1a alone, and on the site 2d with the guest, so the binding energy includes that move. Its own record lists a doubt.", "r²SCAN": 0.98, "r²SCAN+rVV10": 0.77, "PBEsol": 0.49, "RPBE": 1.15}, {"member": "Ni₂Al₃ (Ni site)", "note": "In the lowest interstitial at least one of the host's atoms has left its own site, which may take a high barrier. The values assume that such an atom stays near, though it may go off altogether and leave the guest with a vacancy. By the quicker settings, the guest in the undisturbed crystal lies about 0.5 eV higher, and would have a higher solution energy, a stronger binding to vacancies and perhaps a lower barrier, by up to that much. Its own record lists a doubt.", "r²SCAN": 1.47, "PBEsol": 1.09, "RPBE": 1.5}, {"member": "Ni₃Al (Al site)", "note": "Its own record lists a doubt.", "r²SCAN": 1.52, "r²SCAN+rVV10": 1.31, "PBEsol": 0.97, "RPBE": 1.68}, {"member": "Ni₃Al (Ni site)", "note": "Its own record lists a doubt.", "r²SCAN": -0.27, "r²SCAN+rVV10": -0.48, "PBEsol": -0.77, "RPBE": 0.03}, {"member": "CuAl₂ (Al site)", "r²SCAN": -0.15, "r²SCAN+rVV10": -0.29, "PBEsol": -0.32, "RPBE": 0.06}, {"member": "CuAl₂ (Cu site)", "note": "That vacancy isn't a plain one: with the guest a host atom takes another element's site.", "r²SCAN": 0.4, "r²SCAN+rVV10": 0.26, "PBEsol": 0.22, "RPBE": 0.51}, {"member": "NbAl₃ (Al site)", "note": "Al has 2 kinds of site, and its lowest vacancy found is on the Wyckoff site 2b with or without the guest.", "r²SCAN": 1.25, "r²SCAN+rVV10": 1.04, "PBEsol": 0.68, "RPBE": 1.41}, {"member": "NbAl₃ (Nb site)", "r²SCAN": 1.86, "r²SCAN+rVV10": 1.69, "PBEsol": 1.12, "RPBE": 1.67}, {"member": "RuAl (Al site)", "note": "That vacancy isn't a plain one: when alone a host atom takes another element's site.", "r²SCAN": 0.83, "r²SCAN+rVV10": 0.59, "PBEsol": 0.19, "RPBE": 1.11}, {"member": "RuAl (Ru site)", "note": "That vacancy isn't a plain one: with the guest a host atom takes another element's site.", "r²SCAN": 0.67, "r²SCAN+rVV10": 0.46, "PBEsol": 0.24, "RPBE": 1.08}, {"member": "Ru₂Al₃ (Al site)", "note": "Al has 2 kinds of site, and its lowest vacancy found is on the Wyckoff site 4e with or without the guest.", "r²SCAN": 0.25, "r²SCAN+rVV10": 0.03, "PBEsol": -0.49, "RPBE": 0.35}, {"member": "Ru₂Al₃ (Ru site)", "note": "That vacancy isn't a plain one: with the guest a host atom takes another element's site.", "r²SCAN": 1.04, "r²SCAN+rVV10": 0.82, "PBEsol": 0.25, "RPBE": 1.14}, {"member": "RhAl (Al site)", "note": "Its own record lists a doubt.", "r²SCAN": 3.72, "r²SCAN+rVV10": 3.54, "PBEsol": 2.87, "RPBE": 3.36}, {"member": "RhAl (Rh site)", "note": "Its own record lists a doubt.", "r²SCAN": 3.47, "r²SCAN+rVV10": 3.3, "PBEsol": 2.7, "RPBE": 3.19}, {"member": "IrAl (Al site)", "note": "Its own record lists a doubt.", "r²SCAN": 4.41, "r²SCAN+rVV10": 4.23, "PBEsol": 3.47, "RPBE": 3.95}, {"member": "IrAl (Ir site)", "note": "Its own record lists a doubt.", "r²SCAN": 3.27, "r²SCAN+rVV10": 3.1, "PBEsol": 2.44, "RPBE": 2.94}, {"member": "PtAl₂ (Al site)", "note": "In the lowest interstitial at least one of the host's atoms has left its own site, which may take a high barrier. The values assume that such an atom stays near, though it may go off altogether and leave the guest with a vacancy. By the quicker settings, the guest in the undisturbed crystal lies about 2.3 eV higher, and would have a higher solution energy, a stronger binding to vacancies and perhaps a lower barrier, by up to that much. Its own record lists a doubt.", "r²SCAN": 0.94, "r²SCAN+rVV10": 0.76, "PBEsol": 0.51, "RPBE": 1.07}, {"member": "PtAl₂ (Pt site)", "note": "In the lowest interstitial at least one of the host's atoms has left its own site, which may take a high barrier. The values assume that such an atom stays near, though it may go off altogether and leave the guest with a vacancy. By the quicker settings, the guest in the undisturbed crystal lies about 2.3 eV higher, and would have a higher solution energy, a stronger binding to vacancies and perhaps a lower barrier, by up to that much. Its own record lists a doubt.", "r²SCAN": 0.65, "r²SCAN+rVV10": 0.43, "PBEsol": 0.25, "RPBE": 0.9}, {"member": "AuAl₂ (Al site)", "note": "In the lowest interstitial at least one of the host's atoms has left its own site, which may take a high barrier. The values assume that such an atom stays near, though it may go off altogether and leave the guest with a vacancy. By the quicker settings, the guest in the undisturbed crystal lies about 0.4 eV higher, and would have a higher solution energy, a stronger binding to vacancies and perhaps a lower barrier, by up to that much. Its own record lists a doubt.", "r²SCAN": 1.01, "r²SCAN+rVV10": 0.84, "PBEsol": 0.72, "RPBE": 1.25}, {"member": "AuAl₂ (Au site)", "note": "In the lowest interstitial at least one of the host's atoms has left its own site, which may take a high barrier. The values assume that such an atom stays near, though it may go off altogether and leave the guest with a vacancy. By the quicker settings, the guest in the undisturbed crystal lies about 0.4 eV higher, and would have a higher solution energy, a stronger binding to vacancies and perhaps a lower barrier, by up to that much. Its own record lists a doubt.", "r²SCAN": 0.75, "r²SCAN+rVV10": 0.55, "PBEsol": 0.63, "RPBE": 1.24}]}, {"quantity": "the static binding energy of an interstitial guest to the vacancy, positive where they attract, in eV", "methods_and_checks": ["Calculated in VASP, in an ideal crystal, at r²SCAN's structures, which began from learned potentials' searches. The other methods are single points. We found no sound measurement for this sort of guest and host, so these values are unchecked."], "members": [{"member": "Al₃Sc (Al site)", "r²SCAN": 2.96, "r²SCAN+rVV10": 3.04, "PBEsol": 3.14, "RPBE": 2.75}, {"member": "Al₃Sc (Sc site)", "r²SCAN": 1.79, "r²SCAN+rVV10": 1.83, "PBEsol": 1.98, "RPBE": 1.71}, {"member": "ScAl (Al site)", "r²SCAN": 1.47, "r²SCAN+rVV10": 1.5, "PBEsol": 1.55, "RPBE": 1.43}, {"member": "ScAl (Sc site)", "note": "That vacancy isn't a plain one: with the guest a host atom takes another element's site.", "r²SCAN": 0.52, "r²SCAN+rVV10": 0.58, "PBEsol": 0.84, "RPBE": 0.51}, {"member": "TiAl (Al site)", "note": "Its own record lists a doubt.", "r²SCAN": 3.22, "r²SCAN+rVV10": 3.33, "PBEsol": 3.0, "RPBE": 2.81}, {"member": "TiAl (Ti site)", "note": "Its own record lists a doubt.", "r²SCAN": 2.2, "r²SCAN+rVV10": 2.3, "PBEsol": 2.24, "RPBE": 2.04}, {"member": "TiAl₃ (Al site)", "note": "Al has 2 kinds of site, and its lowest vacancy found is on the Wyckoff site 2b with or without the guest.", "r²SCAN": 4.61, "r²SCAN+rVV10": 4.73, "PBEsol": 4.55, "RPBE": 4.16}, {"member": "TiAl₃ (Ti site)", "note": "That vacancy isn't a plain one: with the guest a host atom takes another element's site.", "r²SCAN": 2.6, "r²SCAN+rVV10": 2.7, "PBEsol": 2.59, "RPBE": 2.36}, {"member": "CoAl (Al site)", "note": "Its own record lists a doubt.", "r²SCAN": 5.9, "r²SCAN+rVV10": 6.07, "PBEsol": 5.9, "RPBE": 4.96}, {"member": "CoAl (Co site)", "note": "Its own record lists a doubt.", "r²SCAN": 3.64, "r²SCAN+rVV10": 3.75, "PBEsol": 3.39, "RPBE": 3.02}, {"member": "NiAl (Al site)", "note": "That vacancy isn't a plain one: when alone a host atom takes another element's site.", "r²SCAN": 3.79, "r²SCAN+rVV10": 3.91, "PBEsol": 3.75, "RPBE": 3.34}, {"member": "NiAl (Ni site)", "r²SCAN": 2.69, "r²SCAN+rVV10": 2.79, "PBEsol": 2.65, "RPBE": 2.39}, {"member": "Ni₂Al₃ (Al site)", "note": "In the lowest interstitial at least one of the host's atoms has left its own site, which may take a high barrier. The values assume that such an atom stays near, though it may go off altogether and leave the guest with a vacancy. By the quicker settings, the guest in the undisturbed crystal lies about 0.5 eV higher, and would have a higher solution energy, a stronger binding to vacancies and perhaps a lower barrier, by up to that much. Al has 2 kinds of site, and its lowest vacancy found is on the Wyckoff site 1a alone, and on the site 2d with the guest, so the binding energy includes that move. Its own record lists a doubt.", "r²SCAN": 2.98, "r²SCAN+rVV10": 3.04, "PBEsol": 2.94, "RPBE": 2.4}, {"member": "Ni₂Al₃ (Ni site)", "note": "In the lowest interstitial at least one of the host's atoms has left its own site, which may take a high barrier. The values assume that such an atom stays near, though it may go off altogether and leave the guest with a vacancy. By the quicker settings, the guest in the undisturbed crystal lies about 0.5 eV higher, and would have a higher solution energy, a stronger binding to vacancies and perhaps a lower barrier, by up to that much. Its own record lists a doubt.", "r²SCAN": 1.41, "r²SCAN+rVV10": 1.39, "PBEsol": 1.25, "RPBE": 1.23}, {"member": "Ni₃Al (Al site)", "note": "Its own record lists a doubt.", "r²SCAN": 2.99, "r²SCAN+rVV10": 3.17, "PBEsol": 3.05, "RPBE": 2.53}, {"member": "Ni₃Al (Ni site)", "note": "Its own record lists a doubt.", "r²SCAN": 2.62, "r²SCAN+rVV10": 2.78, "PBEsol": 2.52, "RPBE": 2.17}, {"member": "CuAl₂ (Al site)", "r²SCAN+rVV10": 1.38, "PBEsol": 1.5, "RPBE": 1.2}, {"member": "CuAl₂ (Cu site)", "note": "That vacancy isn't a plain one: with the guest a host atom takes another element's site.", "r²SCAN+rVV10": 0.56, "PBEsol": 0.59, "RPBE": 0.45}, {"member": "NbAl₃ (Al site)", "note": "Al has 2 kinds of site, and its lowest vacancy found is on the Wyckoff site 2b with or without the guest.", "r²SCAN": 4.45, "r²SCAN+rVV10": 4.58, "PBEsol": 4.27, "RPBE": 3.84}, {"member": "NbAl₃ (Nb site)", "r²SCAN": 4.19, "r²SCAN+rVV10": 4.27, "PBEsol": 4.02, "RPBE": 3.87}, {"member": "RuAl (Al site)", "note": "That vacancy isn't a plain one: when alone a host atom takes another element's site.", "r²SCAN": 5.24, "r²SCAN+rVV10": 5.45, "PBEsol": 5.48, "RPBE": 4.8}, {"member": "RuAl (Ru site)", "note": "That vacancy isn't a plain one: with the guest a host atom takes another element's site.", "r²SCAN": 3.33, "r²SCAN+rVV10": 3.5, "PBEsol": 3.4, "RPBE": 2.9}, {"member": "Ru₂Al₃ (Al site)", "note": "Al has 2 kinds of site, and its lowest vacancy found is on the Wyckoff site 4e with or without the guest.", "r²SCAN": 4.7, "r²SCAN+rVV10": 4.83, "PBEsol": 4.8, "RPBE": 4.29}, {"member": "Ru₂Al₃ (Ru site)", "note": "That vacancy isn't a plain one: with the guest a host atom takes another element's site.", "r²SCAN": 3.28, "r²SCAN+rVV10": 3.42, "PBEsol": 3.33, "RPBE": 2.93}, {"member": "RhAl (Al site)", "note": "Its own record lists a doubt.", "r²SCAN": 3.46, "r²SCAN+rVV10": 3.65, "PBEsol": 3.76, "RPBE": 3.13}, {"member": "RhAl (Rh site)", "note": "Its own record lists a doubt.", "r²SCAN": 3.63, "r²SCAN+rVV10": 3.78, "PBEsol": 3.69, "RPBE": 3.28}, {"member": "IrAl (Al site)", "note": "Its own record lists a doubt.", "r²SCAN": 3.3, "r²SCAN+rVV10": 3.43, "PBEsol": 3.57, "RPBE": 3.01}, {"member": "IrAl (Ir site)", "note": "Its own record lists a doubt.", "r²SCAN": 3.69, "r²SCAN+rVV10": 3.8, "PBEsol": 3.7, "RPBE": 3.33}, {"member": "PtAl₂ (Al site)", "note": "In the lowest interstitial at least one of the host's atoms has left its own site, which may take a high barrier. The values assume that such an atom stays near, though it may go off altogether and leave the guest with a vacancy. By the quicker settings, the guest in the undisturbed crystal lies about 2.3 eV higher, and would have a higher solution energy, a stronger binding to vacancies and perhaps a lower barrier, by up to that much. Its own record lists a doubt.", "r²SCAN": 0.7, "r²SCAN+rVV10": 0.73, "PBEsol": 0.81, "RPBE": 0.64}, {"member": "PtAl₂ (Pt site)", "note": "In the lowest interstitial at least one of the host's atoms has left its own site, which may take a high barrier. The values assume that such an atom stays near, though it may go off altogether and leave the guest with a vacancy. By the quicker settings, the guest in the undisturbed crystal lies about 2.3 eV higher, and would have a higher solution energy, a stronger binding to vacancies and perhaps a lower barrier, by up to that much. Its own record lists a doubt.", "r²SCAN": 2.45, "r²SCAN+rVV10": 2.41, "PBEsol": 2.15, "RPBE": 2.26}, {"member": "AuAl₂ (Al site)", "note": "In the lowest interstitial at least one of the host's atoms has left its own site, which may take a high barrier. The values assume that such an atom stays near, though it may go off altogether and leave the guest with a vacancy. By the quicker settings, the guest in the undisturbed crystal lies about 0.4 eV higher, and would have a higher solution energy, a stronger binding to vacancies and perhaps a lower barrier, by up to that much. Its own record lists a doubt.", "r²SCAN": 1.97, "r²SCAN+rVV10": 2.06, "PBEsol": 2.08, "RPBE": 1.64}, {"member": "AuAl₂ (Au site)", "note": "In the lowest interstitial at least one of the host's atoms has left its own site, which may take a high barrier. The values assume that such an atom stays near, though it may go off altogether and leave the guest with a vacancy. By the quicker settings, the guest in the undisturbed crystal lies about 0.4 eV higher, and would have a higher solution energy, a stronger binding to vacancies and perhaps a lower barrier, by up to that much. Its own record lists a doubt.", "r²SCAN": 3.4, "r²SCAN+rVV10": 3.41, "PBEsol": 3.08, "RPBE": 2.77}]}]}